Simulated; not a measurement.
{"material": "amorphous Ge₂₁Se₇₉", "family": "chalcogenide glasses", "design": {"Ge": 21, "As": 0, "Sb": 0, "Si": 0, "Ga": 0, "chalcogens": {"Se": 100}}, "nominal_atomic_percent": {"Ge": 21, "Se": 79.0}, "method": "One small cell of this glass, which a learned potential quenched from the melt. r²SCAN-D3 in the DFT code relaxed the atoms without spin, in a cell whose volume the potential had set, and HSE06 was run on the result. A gap lies between a cell's highest filled and lowest empty levels at Γ. The gap without tail states leaves about four orbitals per hundred atoms out of each band. The formation energy is from the elements' crystals, with no correction. The quench is many orders of magnitude faster than any real melt's, and the glass has no hydrogen or pores, so a deposited film may be denser or lighter. This composition may crystallise or unmix when it is really melted. In tests r²SCAN-D3 lowered the potential's resting cells by 20 to 75 meV/atom, so the potential's structures are approximate.", "check_against_measurements": "None of these values has been checked against measurements.", "atoms_in_the_cell": {"Ge": 17, "Se": 64}, "shows_crystalline_order": false, "formation_energy_ev_per_atom": -0.102, "r2scan_gap_ev": 1.614, "r2scan_gap_without_tail_states_ev": 1.987, "hse06_gap_ev": 2.235, "hse06_gap_without_tail_states_ev": 2.628, "relaxation": {"converged": true, "steps": 46, "energy_change_ev": -3.954, "largest_force_left_ev_per_angstrom": 0.058}, "structure_from_the_learned_potential": {"cubic_cell_side_angstrom": 13.831, "positions_angstrom": {"Ge": [[2.023, 7.741, 8.254], [4.97, 3.734, 10.284], [0.264, 10.458, 1.457], [11.933, 0.921, 9.622], [7.229, 5.162, 8.686], [2.645, 3.349, 4.64], [5.828, 1.966, 3.859], [8.769, 12.955, 9.513], [2.087, 4.626, 8.0], [10.163, 6.665, 7.374], [11.178, 5.498, 0.615], [3.621, 5.592, 0.842], [6.263, 12.678, 2.425], [10.89, 4.488, 4.133], [2.237, 11.061, 9.299], [12.16, 2.354, 12.855], [0.157, 5.574, 2.638]], "Se": [[10.04, 6.984, 12.938], [11.574, 5.042, 6.36], [8.942, 10.647, 12.322], [11.455, 0.333, 11.852], [5.079, 3.015, 12.562], [7.559, 3.387, 2.986], [7.049, 5.516, 6.32], [11.655, 11.772, 3.553], [2.542, 12.985, 0.337], [0.943, 3.447, 6.279], [13.732, 12.459, 2.691], [2.813, 7.506, 13.523], [10.367, 10.06, 6.421], [11.475, 8.593, 7.88], [1.639, 10.957, 13.4], [1.053, 9.213, 6.654], [6.846, 2.853, 9.124], [12.954, 9.256, 12.223], [9.348, 5.862, 9.46], [1.378, 8.903, 2.913], [5.932, 5.713, 1.322], [9.369, 2.631, 4.297], [4.719, 8.887, 13.691], [4.783, 3.156, 5.64], [6.291, 0.392, 0.665], [13.18, 3.892, 11.353], [0.152, 13.786, 8.848], [8.378, 7.46, 6.055], [3.646, 12.801, 10.132], [13.555, 5.755, 0.323], [5.485, 6.045, 10.079], [7.859, 11.027, 1.847], [2.498, 11.046, 6.937], [2.968, 3.822, 13.233], [12.137, 11.497, 5.824], [12.222, 3.261, 9.298], [11.745, 7.398, 11.39], [8.154, 12.809, 13.133], [5.243, 11.354, 11.007], [4.211, 1.552, 2.13], [3.53, 6.295, 7.088], [10.212, 6.245, 2.694], [0.507, 6.099, 9.036], [1.415, 0.682, 12.739], [5.009, 9.852, 4.109], [6.29, 10.443, 9.104], [7.736, 0.376, 11.276], [13.38, 7.64, 3.689], [10.329, 3.293, 0.197], [7.315, 9.614, 3.693], [2.567, 5.383, 3.133], [2.891, 2.913, 9.454], [12.075, 9.577, 0.562], [2.175, 1.404, 3.407], [7.098, 12.304, 7.94], [6.538, 7.434, 13.64], [4.177, 11.488, 2.615], [2.808, 8.922, 10.15], [0.068, 1.715, 0.522], [6.725, 13.706, 4.53], [12.913, 3.544, 3.278], [13.819, 11.665, 9.863], [10.038, 11.105, 10.325], [10.156, 0.441, 8.128]]}}, "structure_relaxed_by_dft": {"cubic_cell_side_angstrom": 13.831, "positions_angstrom": {"Ge": [[1.69, 8.155, 8.035], [5.313, 4.375, 10.163], [0.332, 9.796, 1.999], [11.999, 1.078, 9.637], [7.492, 5.781, 8.463], [2.774, 2.225, 5.796], [5.866, 2.001, 4.01], [8.767, 13.051, 9.698], [2.179, 5.133, 7.947], [10.263, 7.22, 6.725], [11.197, 5.072, 0.528], [3.423, 5.002, 0.685], [6.448, 12.624, 2.848], [10.809, 4.34, 4.083], [1.976, 11.515, 8.739], [12.551, 1.997, 12.934], [0.177, 5.149, 2.731]], "Se": [[10.161, 6.324, 12.602], [11.648, 5.395, 6.047], [8.056, 10.843, 12.262], [11.897, 0.041, 11.759], [5.571, 3.308, 12.273], [7.587, 3.364, 3.089], [7.18, 5.827, 6.092], [12.223, 12.596, 3.097], [2.461, 12.066, 0.06], [1.059, 3.658, 6.474], [0.576, 11.786, 3.309], [2.828, 6.703, 12.93], [10.073, 10.615, 5.741], [11.581, 9.18, 6.972], [0.99, 10.233, 13.571], [0.919, 9.611, 6.317], [7.152, 3.478, 8.937], [10.922, 9.729, 0.258], [9.556, 6.788, 8.955], [1.799, 8.11, 2.861], [5.519, 5.655, 1.636], [9.326, 2.528, 4.486], [4.254, 8.407, 13.655], [4.822, 3.339, 5.688], [6.024, 0.295, 1.041], [13.504, 3.547, 11.386], [0.12, 0.645, 8.345], [8.34, 7.767, 5.455], [3.109, 13.276, 9.858], [13.502, 5.608, 0.469], [5.888, 6.674, 9.986], [8.467, 11.387, 2.7], [2.871, 10.886, 6.589], [3.402, 3.085, 13.092], [11.335, 12.506, 5.261], [11.734, 3.419, 9.851], [11.527, 8.216, 12.408], [8.569, 12.87, 13.311], [4.719, 11.939, 10.938], [4.36, 1.451, 2.284], [3.474, 6.887, 7.077], [10.013, 5.854, 2.448], [0.326, 6.367, 8.797], [1.634, 0.096, 12.826], [5.823, 9.167, 3.329], [5.866, 11.005, 9.14], [7.942, 0.49, 11.547], [0.156, 7.047, 4.198], [10.58, 2.814, 0.153], [7.478, 9.439, 1.717], [2.431, 4.433, 2.785], [3.175, 3.614, 9.459], [11.972, 8.882, 2.174], [2.374, 0.143, 5.358], [6.974, 12.805, 8.155], [6.187, 7.087, 13.728], [4.571, 11.102, 2.919], [2.157, 9.468, 9.95], [0.437, 1.392, 0.637], [6.783, 0.001, 4.869], [12.804, 3.229, 3.45], [13.551, 12.148, 8.33], [9.617, 10.977, 10.504], [10.284, 0.264, 8.219]]}}, "run_times": ["a learned potential's quench at 0.5 K/ps in LAMMPS, 4 melts to a run, 4 runs (400 atoms): 3,843 to 6,762 s each on 4 vCPUs (AMD EPYC, Intel Xeon).", "a learned potential's quench of 6 small cells in LAMMPS (81 atoms): 235 s on 4 vCPUs (AMD EPYC).", "r²SCAN-D3 relaxation, 6 runs (81 atoms): 232 to 844 s each on 16 vCPUs (AMD EPYC, Intel Xeon).", "r²SCAN-D3 single point, 6 runs (81 atoms): 10 to 32 s each on 16 vCPUs (AMD EPYC, Intel Xeon).", "HSE06 single point, 6 runs (81 atoms): 27 to 112 s each on 16 vCPUs (AMD EPYC, Intel Xeon)."]}